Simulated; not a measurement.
{"material": "R-3m Sr₃P₂O₈(0001) on Pnma LaGaO₃(110)", "family": "junctions of semiconductors and insulators", "design": {"substrate": "LaGaO3", "film": "Sr3P2O8", "fit": 1}, "method": "One abrupt interface between two stoichiometric slabs in vacuum, at 0 K, with the film strained to the substrate. Indices are on the axes of each space group's standard setting. Each crystal was relaxed beforehand in r²SCAN+rVV10 in VASP. The learned potential PET-MAD ranked its faces and endings, and with D3 chose the arrangement, and but for magnetic metals and some other magnets set the film's thinning and inner displacements and each slab's far face, which DFT holds as they are. r²SCAN+rVV10 in our DFT code (PAW, 480 eV, dipole correction) relaxed up to 6 Å on each side of the interface, and the same atoms of each slab alone, for up to three pairs of endings. The values are those of the pair with the highest work of separation less the cost of its two cuts, which is the potential's less what the bare slabs gain in DFT. Band edges are those of the unstrained bulk crystals in HSE06, plus any spin–orbit shift from r²SCAN in VASP, lined up by the atoms' potentials in each slab's middle, and followed to the interface along any field there.", "check_against_measurements": {"summary": "The valence offsets were compared with published measurements on 103 pairs, whatever face was measured, and the conduction offsets on 40, many of them derived from measured gaps. They were 0.91 and 0.93 eV off (root mean square). Half of the valence offsets were within 0.38 eV, but 19 missed by over 1 eV, and the worst by 3.9 eV. Sorted afterwards, those with a face that is said to be made neutral by a partly filled plane, or with a warning of a field, did no better than predicting no change, and those with a gap of over 6 eV were about 1.2 eV off. The work and the dipole are unchecked. About a fifth of the library was added after this comparison: most of its magnets, ordered alloys and semimetals, every crystal of over 24 atoms, and those with Pr, Nd or a noble gas.", "properties": {"valence offset": {"bar": "missed, with a mean error in a change of 0.92 eV, against a bar of 0.35 and 1.76 for predicting no change", "least_change_taken_as_resolved": "0.95 eV"}, "conduction offset": {"bar": "missed, with a mean error in a change of 0.70 eV, against a bar of 0.35 and 1.42 for predicting no change", "least_change_taken_as_resolved": "0.95 eV"}}}, "known_limit": "Our DFT code often warns that a k-mesh, which is shifted off Γ, lacks the crystal's symmetry. For 107 bulk crystals with that warning, the HSE06 gaps were within 0.1 eV of VASP's. Its effect on the slabs is untested.", "warnings": ["Nothing tests how far the two crystals would react in time, or whether this interface could be grown. Other faces, endings or oxygen contents can give very different values."], "caution": "Some of these results are doubtful; see the notes after them.", "substrate": {"formula": "LaGaO3", "space_group": "Pnma", "lattice_lengths_A": [5.491, 7.771, 5.51], "face": "(110)", "cells_in_the_ending": 1, "outer_planes_before_relaxing": "LaO₂, O at 0.4 Å, Ga₂ at 1.2 Å, LaO₃ at 2.2 Å (the cut goes through a plane of La₂O₅, and leaves it partly filled, with LaO₂)", "on_the_relaxed_bare_face": "each element's outermost atom lies at a depth of 0.0 Å for O, 0.3 Å for La and 1.5 Å for Ga", "hse06_gap_eV": 5.5, "r2scan_rvv10_gap_without_spin_orbit_coupling_eV": 4.46, "spin_orbit_coupling_included": true, "bare_ionisation_energy_eV": 6.97, "bare_electron_affinity_eV": 1.46}, "film": {"formula": "Sr3P2O8", "space_group": "R-3m", "lattice_lengths_A": [5.363, 5.363, 19.742], "face": "(0001)", "cells_in_the_ending": 1, "outer_planes_before_relaxing": "Sr, O₃ at 0.5 Å, P at 1.1 Å, SrO₂ at 2.5 Å", "on_the_relaxed_bare_face": "each element's outermost atom lies at a depth of 0.0 Å for Sr, 0.3 Å for O and 0.9 Å for P", "note": "The lattice lengths are the unstrained crystal's, and the bare levels the strained film's.", "hse06_gap_eV": 7.53, "r2scan_rvv10_gap_without_spin_orbit_coupling_eV": 6.48, "spin_orbit_coupling_included": true, "bare_ionisation_energy_eV": 5.5, "bare_electron_affinity_eV": -2.04}, "fit": "2 cells of Sr₃P₂O₈(0001) on 1 of LaGaO₃(110), with [1-210] along [001], in 52.4 Å² and 168 atoms; the film is strained by +2.7% and +2.4% in the plane and −1.2% along its normal", "values": {"valence_offset_eV": 0.15, "conduction_offset_eV": 2.18, "work_of_separation_J_per_m2": 1.23, "shortest_distance_across_A": 2.44, "interface_dipole_eV": -1.32, "alignment": "between types I and II, as the two valence edges are nearly level"}, "standard_errors": {}, "definitions": {"valence_offset_eV": "The film's valence edge less the substrate's.", "conduction_offset_eV": "The film's conduction edge less the substrate's.", "work_of_separation_J_per_m2": "The energy to part the interface into two relaxed slabs, with the film still strained.", "shortest_distance_across_A": "The shortest distance between an atom of the substrate and one of the film.", "interface_dipole_eV": "How far joining raises the film's levels against the substrate's, from where a common vacuum level puts them."}, "search": ["the learned potential PET-MAD, with D3's dispersion, relaxed 48 placings of 3 pairs of endings, and has a work of separation of 1.27 J/m² for this one", "LaGaO₃ ends, before relaxing and in one cell of its face, in LaO₂, O at 0.4 Å, Ga₂ at 1.2 Å, LaO₃ at 2.2 Å (the cut goes through a plane of La₂O₅, and leaves it partly filled, with LaO₂)", "Sr₃P₂O₈ ends, before relaxing and in one cell of its face, in Sr, O₃ at 0.5 Å, P at 1.1 Å, SrO₂ at 2.5 Å"], "other_endings": ["in the same DFT with LaGaO₃ ending in LaO₂, O at 0.3 Å, Ga₂ at 1.2 Å, LaO₃ at 2.2 Å (the cut goes through a plane of La₂O₅, and leaves it partly filled, with LaO₂), which ranks 0.11 J/m² behind: valence offset +0.13 eV, conduction offset +2.16 eV, dipole −1.41 eV and work of separation 1.08 J/m², with a bare ionisation energy of 7.04 eV for LaGaO₃ and Sr–O nearest across (its joined cell's furthest atom, of O, moved 0.43 Å)", "in the same DFT with LaGaO₃ ending in LaO, O₂ at 0.3 Å, Ga₂ at 1.4 Å, LaO₃ at 2.4 Å (the cut goes through a plane of LaO₃, and leaves it partly filled, with LaO), which ranks 0.12 J/m² behind: valence offset +0.22 eV, conduction offset +2.25 eV, dipole −1.36 eV and work of separation 1.14 J/m², with a bare ionisation energy of 7.07 eV for LaGaO₃ and Sr–O nearest across (its joined cell's furthest atom, of O, moved 1.31 Å; less sure, for a rearranged joined cell)"], "bonding": "shortest distance across 2.44 Å (O–La, the film's atom first); contacts within 1.17 times their covalent radii and 0.7 Å of both atoms' shortest: O–La 5.7 per nm² at 2.44–2.98 Å, Sr–O 5.7 per nm² at 2.45–2.67 Å", "structure": {"cell_A": [[5.51, 0.0, 0.0], [0.0, 9.515, 0.0], [0.0, 0.0, 53.76]], "symbols": "La O O O Ga Ga O La O O O O La O Ga Ga O La O O O O La O Ga Ga O La O O O O La O Ga Ga O La O O O O La O Ga Ga O La O O O O La O Ga Ga O La O O O O La O Ga Ga O La O O O O La O Ga Ga O La O O O O La O Ga Ga O O O La Sr O O O P O Sr O P O O O Sr Sr O O O P O Sr O P O O O Sr Sr O O O P O Sr O P O O O Sr Sr O O O P O Sr O P O O O Sr Sr O O O P O Sr O P O O O Sr Sr O O O P O Sr O P O O O Sr", "substrate_atoms": 90, "positions_from_the_learned_potential_A": [[0.13, 6.47, 7.22], [2.51, 6.51, 7.42], [5.4, 8.69, 6.85], [0.97, 4.21, 7.55], [2.57, 4.84, 8.38], [0.01, 0.02, 8.39], [4.36, 5.68, 9.09], [2.81, 7.85, 9.39], [1.17, 1.11, 9.31], [3.15, 3.28, 9.36], [0.39, 7.91, 9.42], [4.01, 0.46, 9.41], [0.05, 3.34, 9.47], [1.58, 5.5, 9.87], [0.0, 6.35, 10.59], [2.76, 1.63, 10.35], [4.0, 7.28, 11.37], [5.51, 0.01, 11.58], [1.5, 2.66, 11.57], [5.15, 4.75, 11.65], [2.41, 0.04, 11.62], [4.24, 2.1, 11.67], [2.75, 4.77, 11.78], [1.21, 7.06, 11.96], [2.76, 7.94, 12.75], [0.0, 3.18, 12.75], [4.28, 8.88, 13.59], [2.78, 1.53, 13.78], [1.23, 4.29, 13.83], [3.14, 6.33, 13.84], [0.38, 1.63, 13.92], [3.99, 3.66, 13.92], [0.03, 6.42, 13.98], [1.52, 8.58, 14.16], [0.0, 0.01, 15.0], [2.76, 4.77, 15.0], [3.99, 0.95, 15.83], [5.48, 3.11, 16.02], [1.52, 5.88, 16.07], [5.13, 7.91, 16.08], [2.37, 3.21, 16.16], [4.28, 5.24, 16.16], [2.73, 8.01, 16.22], [1.23, 0.65, 16.4], [2.76, 1.59, 17.24], [0.0, 6.35, 17.24], [4.28, 2.54, 18.07], [2.78, 4.69, 18.26], [1.23, 7.46, 18.31], [3.14, 9.49, 18.32], [0.38, 4.79, 18.4], [3.99, 6.82, 18.41], [0.03, 0.08, 18.46], [1.52, 2.24, 18.65], [0.0, 3.18, 19.48], [2.76, 7.94, 19.48], [3.99, 4.12, 20.32], [5.48, 6.28, 20.5], [1.52, 9.05, 20.56], [5.13, 1.56, 20.56], [2.37, 6.38, 20.64], [4.28, 8.41, 20.65], [2.73, 1.66, 20.7], [1.23, 3.82, 20.89], [2.76, 4.77, 21.75], [0.02, 9.52, 21.73], [4.3, 5.7, 22.48], [2.76, 7.92, 22.71], [1.33, 1.05, 22.74], [3.12, 3.14, 22.85], [0.36, 7.95, 22.88], [4.08, 0.57, 22.98], [5.51, 3.17, 22.84], [1.51, 5.45, 23.14], [5.46, 6.33, 23.94], [2.75, 1.54, 24.12], [3.92, 7.22, 24.65], [5.47, 9.39, 24.99], [1.38, 2.61, 24.89], [4.99, 4.7, 24.91], [2.34, 9.4, 25.08], [4.22, 2.06, 25.45], [2.58, 4.8, 25.19], [1.11, 7.03, 25.51], [2.89, 7.84, 26.11], [0.0, 3.23, 25.99], [4.45, 8.61, 26.98], [0.96, 4.22, 27.13], [3.07, 6.15, 27.12], [5.33, 6.39, 27.56], [4.95, 6.43, 46.91], [3.45, 8.75, 46.54], [0.93, 8.74, 46.55], [2.2, 6.56, 46.55], [2.19, 8.02, 46.02], [4.94, 6.44, 44.64], [4.95, 0.08, 44.64], [2.19, 8.02, 44.48], [4.95, 6.43, 43.11], [0.92, 0.94, 42.62], [3.46, 0.94, 42.62], [4.95, 7.9, 42.61], [2.19, 8.02, 42.08], [4.95, 0.08, 40.58], [0.7, 7.17, 40.03], [3.68, 7.17, 40.02], [2.19, 0.2, 40.02], [2.19, 1.67, 39.51], [4.95, 0.09, 38.18], [2.19, 8.02, 38.08], [2.19, 1.67, 37.98], [4.95, 0.09, 36.65], [3.68, 8.87, 36.13], [0.7, 8.86, 36.13], [4.95, 1.56, 36.13], [2.19, 1.67, 35.58], [2.19, 8.01, 34.08], [0.67, 0.84, 33.55], [3.63, 0.8, 33.55], [4.93, 8.14, 33.48], [4.91, 0.11, 33.02], [2.02, 8.05, 31.63], [5.13, 6.36, 31.58], [4.91, 0.2, 31.5], [2.26, 7.99, 30.11], [1.13, 7.1, 29.48], [3.65, 7.4, 29.78], [2.15, 9.41, 29.52], [4.76, 0.3, 29.13], [2.19, 1.67, 46.91], [0.69, 3.99, 46.54], [3.68, 3.98, 46.55], [4.95, 1.8, 46.55], [4.95, 3.26, 46.02], [2.19, 1.68, 44.64], [2.19, 4.84, 44.64], [4.94, 3.26, 44.48], [2.19, 1.67, 43.11], [3.67, 5.7, 42.62], [0.71, 5.7, 42.62], [2.19, 3.14, 42.61], [4.95, 3.26, 42.08], [2.19, 4.84, 40.58], [3.46, 2.41, 40.03], [0.93, 2.41, 40.02], [4.95, 4.96, 40.02], [4.95, 6.43, 39.51], [2.19, 4.85, 38.18], [4.95, 3.26, 38.08], [4.95, 6.42, 37.98], [2.19, 4.85, 36.65], [0.93, 4.11, 36.13], [3.46, 4.1, 36.13], [2.2, 6.31, 36.13], [4.95, 6.43, 35.58], [4.95, 3.26, 34.08], [3.5, 5.58, 33.51], [0.96, 5.59, 33.6], [2.21, 3.37, 33.48], [2.21, 4.86, 33.02], [4.97, 3.48, 31.7], [2.11, 1.54, 31.54], [2.13, 4.93, 31.5], [4.96, 3.31, 30.19], [3.69, 2.55, 29.72], [0.68, 2.54, 29.7], [4.91, 4.73, 29.54], [2.3, 4.6, 29.15]], "relaxed_positions_A": [[0.13, 6.47, 7.22], [2.51, 6.51, 7.42], [5.4, 8.69, 6.85], [0.97, 4.21, 7.55], [2.57, 4.84, 8.38], [0.01, 0.02, 8.39], [4.36, 5.68, 9.09], [2.81, 7.85, 9.39], [1.17, 1.11, 9.31], [3.15, 3.28, 9.36], [0.39, 7.91, 9.42], [4.01, 0.46, 9.41], [0.05, 3.34, 9.47], [1.58, 5.5, 9.87], [0.0, 6.35, 10.59], [2.76, 1.63, 10.35], [4.0, 7.28, 11.37], [5.51, 0.01, 11.58], [1.5, 2.66, 11.57], [5.15, 4.75, 11.65], [2.41, 0.04, 11.62], [4.24, 2.1, 11.67], [2.75, 4.77, 11.78], [1.21, 7.06, 11.96], [2.76, 7.94, 12.75], [0.0, 3.18, 12.75], [4.28, 8.88, 13.59], [2.78, 1.53, 13.78], [1.23, 4.29, 13.83], [3.14, 6.33, 13.84], [0.38, 1.63, 13.92], [3.99, 3.66, 13.92], [0.03, 6.42, 13.98], [1.52, 8.58, 14.16], [0.0, 0.01, 15.0], [2.76, 4.77, 15.0], [3.99, 0.95, 15.83], [5.48, 3.11, 16.02], [1.52, 5.88, 16.07], [5.13, 7.91, 16.08], [2.37, 3.21, 16.16], [4.28, 5.24, 16.16], [2.73, 8.01, 16.22], [1.23, 0.65, 16.4], [2.76, 1.59, 17.24], [0.0, 6.35, 17.24], [4.28, 2.54, 18.07], [2.78, 4.69, 18.26], [1.23, 7.46, 18.31], [3.14, 9.49, 18.32], [0.38, 4.79, 18.4], [3.99, 6.82, 18.41], [0.03, 0.08, 18.46], [1.52, 2.24, 18.65], [0.0, 3.18, 19.48], [2.76, 7.94, 19.48], [3.99, 4.12, 20.32], [5.48, 6.28, 20.5], [1.52, 9.05, 20.56], [5.13, 1.56, 20.56], [2.37, 6.38, 20.64], [4.28, 8.41, 20.65], [2.73, 1.66, 20.7], [1.23, 3.82, 20.89], [2.76, 4.77, 21.74], [0.02, 9.51, 21.73], [4.29, 5.7, 22.49], [2.76, 7.91, 22.71], [1.32, 1.05, 22.74], [3.12, 3.14, 22.85], [0.36, 7.95, 22.88], [4.08, 0.56, 22.98], [5.5, 3.17, 22.84], [1.51, 5.44, 23.15], [5.47, 6.33, 23.94], [2.75, 1.54, 24.11], [3.93, 7.22, 24.65], [5.47, 9.39, 24.99], [1.38, 2.61, 24.89], [4.99, 4.7, 24.93], [2.35, 9.4, 25.09], [4.22, 2.07, 25.44], [2.59, 4.8, 25.18], [1.12, 7.04, 25.52], [2.89, 7.83, 26.11], [0.01, 3.22, 25.99], [4.44, 8.61, 26.98], [0.96, 4.22, 27.14], [3.07, 6.13, 27.11], [5.33, 6.38, 27.56], [4.95, 6.42, 46.91], [3.45, 8.75, 46.54], [0.93, 8.74, 46.55], [2.2, 6.56, 46.55], [2.19, 8.01, 46.02], [4.94, 6.44, 44.65], [4.95, 0.08, 44.64], [2.19, 8.02, 44.48], [4.94, 6.43, 43.11], [0.92, 0.94, 42.62], [3.46, 0.94, 42.62], [4.95, 7.9, 42.62], [2.19, 8.02, 42.09], [4.95, 0.08, 40.58], [0.7, 7.17, 40.03], [3.68, 7.16, 40.03], [2.19, 0.2, 40.03], [2.19, 1.67, 39.51], [4.95, 0.09, 38.18], [2.19, 8.01, 38.08], [2.19, 1.67, 37.98], [4.95, 0.09, 36.65], [3.68, 8.86, 36.14], [0.7, 8.86, 36.14], [4.95, 1.56, 36.14], [2.19, 1.67, 35.59], [2.19, 8.01, 34.08], [0.67, 0.83, 33.56], [3.63, 0.81, 33.56], [4.92, 8.14, 33.48], [4.91, 0.11, 33.02], [2.01, 8.05, 31.64], [5.13, 6.36, 31.58], [4.9, 0.21, 31.5], [2.26, 7.99, 30.12], [1.14, 7.11, 29.48], [3.65, 7.41, 29.79], [2.15, 9.42, 29.53], [4.74, 0.3, 29.13], [2.19, 1.67, 46.91], [0.69, 3.99, 46.54], [3.68, 3.98, 46.55], [4.95, 1.8, 46.55], [4.94, 3.26, 46.02], [2.19, 1.68, 44.65], [2.19, 4.84, 44.64], [4.94, 3.26, 44.48], [2.19, 1.67, 43.11], [3.67, 5.7, 42.62], [0.71, 5.69, 42.62], [2.19, 3.14, 42.62], [4.95, 3.26, 42.09], [2.19, 4.84, 40.58], [3.45, 2.41, 40.03], [0.92, 2.41, 40.03], [4.95, 4.96, 40.03], [4.95, 6.43, 39.51], [2.19, 4.85, 38.18], [4.94, 3.26, 38.08], [4.95, 6.42, 37.98], [2.19, 4.85, 36.65], [0.93, 4.11, 36.14], [3.45, 4.1, 36.14], [2.19, 6.31, 36.14], [4.95, 6.43, 35.59], [4.95, 3.25, 34.08], [3.5, 5.58, 33.52], [0.96, 5.59, 33.61], [2.21, 3.38, 33.48], [2.21, 4.86, 33.03], [4.97, 3.5, 31.71], [2.11, 1.53, 31.55], [2.12, 4.94, 31.5], [4.96, 3.31, 30.19], [3.69, 2.56, 29.74], [0.68, 2.54, 29.71], [4.91, 4.73, 29.54], [2.3, 4.6, 29.15]], "largest_force_eV_per_A": 0.036}, "notes_on_the_results": {"warnings": ["LaGaO₃'s bare levels, and so the dipole, are those of its partly filled plane, and may be far from a real surface's. So may the line-up, where the crystals hardly bond."]}, "run_times": ["structure search with the learned potential PET-MAD and D3 (168 atoms): 428 s on 16 vCPUs (AMD EPYC).", "r²SCAN+rVV10 potentials and edges of a bulk crystal in our DFT code, 2 runs (13 to 20 atoms): 6 s each on 16 vCPUs (AMD EPYC).", "HSE06 band edges of a bulk crystal in our DFT code (20 atoms): 12 s on 60 vCPUs (AMD EPYC).", "HSE06 band edges of a bulk crystal in our DFT code (13 atoms): 11 s on 16 vCPUs (AMD EPYC).", "r²SCAN+rVV10 relaxation of a slab in our DFT code, 7 runs (78 to 168 atoms): 71 to 356 s each on 16 vCPUs (AMD EPYC, Intel Xeon).", "r²SCAN+rVV10 single point of a slab in our DFT code, 7 runs (78 to 168 atoms): 22 to 192 s each on 16 vCPUs (AMD EPYC, Intel Xeon)."]}